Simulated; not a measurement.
{"property": "ideal biaxial strength", "host": "InAs", "host_structure": "zinc-blende", "load": "biaxial tension in (1 0 0)", "series": ["Ideal strengths of zinc-blende InAs", "The ideal strength of zinc-blende crystals in biaxial tension in (1 0 0)"], "definition": "The crystal is stretched equally along x and y, in (1 0 0), as in a strained film. It is free along the normal, and its atoms relax. The stress is the mean of xx and yy. The x axis is along [0 1 0]. The ideal strength is the first peak of the true stress against the engineering strain, along a path that keeps the cell's periodicity and the symmetry that the load leaves. It is an upper bound for a crystal with no defects, and real ones usually fail far below it.", "method": "r²SCAN, PBEsol and RPBE each relaxed the crystal and followed its own path, in VASP 6.6.1 (a patched build), in a cell of 2 atoms with 4,096 k-points and Gaussian smearing of 0.1 eV. All values are from plane waves to 600 eV and the PAW datasets In_d_GW and As_d. Stresses were corrected for the basis's Pulay stress. An optimiser of ours relaxed whatever the load's symmetry leaves free, until what was left should change the stress by about 1% or 0.02 GPa, though a point, even the peak, can be some 6% high where the crystal is about to give way. The highest point was then nudged, within that symmetry, and relaxed again more tightly. A fall of under 2% or 0.03 GPa isn't counted as a peak. The peak is the highest calculated point, so its strain can be off by half a step, and its stress can be about 2% low. HSE06 is a single point at r²SCAN's peak, on 125 k-points. Its stress is the slope of its energy along that path, with r²SCAN's change to the finer mesh added, so it only estimates its own peak. The runs had no spin, and at the highest stress a start from parallel moments found no lower state. r²SCAN's path was tested near its highest stress, and further back if it was unstable there. The test took the phonons by finite displacements (Phonopy), at the 16 wavevectors of a supercell of 32 atoms with 32 k-points, and long waves in every direction from the elastic constants under that stress. It misses instabilities at other wavevectors, and any that has healed by that strain. Wavevectors are in the conventional cell's reciprocal vectors. Gaps are those on the k-mesh. There is no spin–orbit coupling, zero-point motion or temperature.", "known_errors": "Values of this sort haven't been checked against measurements. In a sample of cases, a finer k-mesh with less smearing moved most peaks by under 1%, but several metals' by up to 7%. Where a curve pauses, the mesh can also decide whether that pause counts as the first peak, and so change the value severalfold. Single points in a second code, our DFT code, on the same structures gave most peak stresses within 2%, and all over 1 GPa within 6%. Where PBEsol's peak was estimated in the same way as HSE06's, as a test, it missed that functional's own by 1% at the median, but by over 10% in a few cases.", "peak_stress_GPa": {"r2SCAN": 8.58, "PBEsol": 6.58, "RPBE": 7.16, "HSE06": 9.08}, "agreement": "The methods span 2.5 GPa, or 32% of their mean size.", "strain_at_the_peak_percent": {"r2SCAN": 20.0, "PBEsol": 15.5, "RPBE": 20.0}, "how_the_path_ends": {"r2SCAN, PBEsol and RPBE": "The stress passes through a smooth peak."}, "earlier_instability": "In r²SCAN no tested phonon or long wave is clearly unstable at a strain of 18.0%, where the stress is 97% of its highest.", "peak_stress_over_modulus_under_this_load_r2SCAN": 0.109, "unstrained_crystal": {"space_group": "F-43m (216)", "conventional_cell_to_which_the_indices_refer": {"r2SCAN": {"a_ang": 6.11}, "PBEsol": {"a_ang": 6.086}, "RPBE": {"a_ang": 6.255}}, "modulus_under_this_load_from_the_elastic_constants_r2SCAN_GPa": 78, "the_same_from_a_parabola_through_the_path's_first_three_points_r2SCAN_GPa": 77, "structure_r2SCAN": {"cell_ang": [[3.055, 3.055, 0.0], [0.0, 3.055, 3.055], [3.055, 0.0, 3.055]], "atoms_ang": ["In 0.000 0.000 0.000", "As 1.528 1.528 1.528"]}}, "path_r2SCAN": {"columns": ["strain_percent", "stress_GPa", "energy_meV_per_atom", "volume_change_percent", "strain_along_z_percent", "the_In–As_bond_that_stretches_most_ang", "gap_eV"], "rows": ["0.0 | 0.01 | 0.0 | 0.0 | 0.0 | 2.646 | 0.0", "0.8 | 0.61 | 0.9 | 0.7 | -0.9 | 2.652 | 0.0", "2.0 | 1.48 | 5.3 | 1.7 | -2.2 | 2.662 | 0.0", "4.0 | 2.74 | 20.4 | 3.2 | -4.6 | 2.678 | 0.14", "6.0 | 3.86 | 43.8 | 4.5 | -7.0 | 2.695 | 0.13", "8.0 | 4.84 | 74.2 | 5.6 | -9.5 | 2.712 | 0.12", "10.0 | 5.7 | 110.8 | 6.4 | -12.1 | 2.73 | 0.1", "12.0 | 6.46 | 152.4 | 6.8 | -14.8 | 2.747 | 0.01", "14.0 | 7.17 | 198.5 | 7.1 | -17.6 | 2.766 | 0.07", "16.0 | 7.84 | 248.4 | 7.1 | -20.4 | 2.785 | 0.0", "18.0 | 8.32 | 300.8 | 6.1 | -23.8 | 2.802 | 0.0", "20.0 | 8.58 | 353.7 | 3.9 | -27.9 | 2.817 | 0.0", "21.0 | 8.58 | 380.0 | 2.2 | -30.2 | 2.823 | 0.0", "22.0 | -1.99 | 382.2 | -20.3 | -46.5 | 2.759 | 0.0"]}, "tests_of_stability_r2SCAN": {"columns": ["strain_percent", "lowest_phonon", "stiffness_of_the_softest_long_wave_GPa"], "rows": ["18.0 | 1.03 THz at q = (0, 1, 0) | 3.8"]}, "path_PBEsol_strain_percent_and_stress_GPa": "0.0 -0.01; 0.8 0.57; 2.0 1.38; 4.0 2.58; 6.0 3.6; 8.0 4.5; 10.0 5.26; 12.0 5.91; 14.0 6.42; 15.5 6.58; 16.0 6.56; 17.0 6.4; 18.0 6.25", "path_RPBE_strain_percent_and_stress_GPa": "0.0 0.0; 0.8 0.51; 2.0 1.24; 4.0 2.31; 6.0 3.26; 8.0 4.09; 10.0 4.78; 12.0 5.4; 14.0 5.95; 16.0 6.45; 18.0 6.9; 20.0 7.16; 21.0 7.08; 22.0 -2.34", "at_the_highest_stress_r2SCAN": {"space_group": "I-4m2 (119)", "stresses_xx_yy_zz_yz_xz_xy_GPa_tension_positive": [8.58, 8.58, 0.01, 0.0, 0.0, 0.0], "bonds_in_the_cell_with_their_lengths_unstrained_and_here_ang": ["4 In–As: 2.65 to 2.82"], "structure": {"cell_ang": [[3.666, 3.666, 0.0], [0.0, 3.666, 2.204], [3.666, 0.0, 2.204]], "atoms_ang": ["In 0.000 0.000 0.000", "As 1.833 1.833 1.102"]}}, "gaps_there_on_HSE06's_mesh_eV": {"HSE06": 0.0, "r2SCAN": 0.0}, "run_times": ["r²SCAN relaxation of the crystal, in VASP (2 atoms): 173 s on 16 vCPUs (AMD EPYC).", "r²SCAN relaxations along the path, in VASP, 2 runs (2 atoms): 201 to 1,207 s each on 16 vCPUs (AMD EPYC).", "r²SCAN single point at the peak, and a trial of moments, in VASP (2 atoms): 243 s on 16 vCPUs (AMD EPYC).", "HSE06 single point at the peak, in VASP (2 atoms): 985 s on 32 vCPUs (AMD EPYC).", "r²SCAN single point at the peak, in VASP (2 atoms): 60 s on 16 vCPUs (Intel Xeon).", "r²SCAN phonons and stiffness of the unstrained crystal, in VASP (32 atoms): 4,674 s on 32 vCPUs (AMD EPYC).", "r²SCAN phonons and stiffness of the strained crystal, in VASP (32 atoms): 4,738 s on 32 vCPUs (AMD EPYC).", "PBEsol relaxation of the crystal, in VASP (2 atoms): 38 s on 16 vCPUs (AMD EPYC).", "PBEsol relaxations along the path, in VASP (2 atoms): 643 s on 16 vCPUs (AMD EPYC).", "RPBE relaxation of the crystal, in VASP (2 atoms): 62 s on 16 vCPUs (AMD EPYC).", "RPBE relaxations along the path, in VASP (2 atoms): 853 s on 16 vCPUs (Intel Xeon)."]}